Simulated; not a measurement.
{"series": "Adsorption of OHx on bare monoclinic HfO₂(-111)", "what_changes": "the number of H", "about": "These values are gathered from the members' own records, and the series may have further members that aren't given here. A pair of members is compared in the methods that have both. The methods disagree on it if two put it in opposite orders, each by more than any stated margin, and it's otherwise too close to tell if one is within that margin. Signs are counted likewise. A percentage is null where the mean size is within the margin. Agreement between methods doesn't show that they're right.", "quantities": [{"quantity": "adsorption energy, in eV", "methods_and_checks": ["Plane-wave PAW DFT, with one adsorbate in a periodic slab's cell. A learned potential proposed the poses, r²SCAN+rVV10 relaxed the best, and the other functionals took its lowest structure, which they relaxed again on metals and left as it was elsewhere, so another form may be lower in them. Each value is for the lowest structure found in which the adsorbate stays whole, counted from the clean slab and the free adsorbate, and is negative for binding. A member that reacted in every start, or in effect in its lowest structure, is missing. Reactions weren't searched for and no barrier was calculated, so a member with no remark on a lower product may be only metastable too. Members can also differ in their cell, as each one's coverage shows, and unlike surfaces in their slab's thickness and in how fully they're ended."], "members": [{"member": "O", "note": "0.8 per nm²; O bonded to the surface's Hf at 2.18 Å; its class is unchecked against measurements", "r²SCAN+rVV10": -2.71, "rev-vdW-DF2": -2.94, "RPBE-D3": -2.47, "HSE06-D3": -2.49, "ωB97M-V": -2.55}, {"member": "OH", "note": "0.8 per nm²; O bonded to the surface's Hf at 2.15 Å; its class is unchecked against measurements", "r²SCAN+rVV10": -2.02, "rev-vdW-DF2": -1.98, "RPBE-D3": -1.67, "HSE06-D3": -1.78, "ωB97M-V": -1.93}, {"member": "H2O", "note": "0.8 per nm²; O bonded to the surface's Hf at 2.22 Å, hydrogen-bonded; the search also met a lower product of a reaction, at -1.67 eV in r²SCAN+rVV10", "r²SCAN+rVV10": -1.45, "rev-vdW-DF2": -1.27, "RPBE-D3": -1.08, "HSE06-D3": -1.35, "ωB97M-V": -1.4}], "agreement": {"margin": 0.05, "all methods": {"on_each_member's_sign": {"agree": 3, "disagree": 0}, "on_each_pair's_order": {"agree": 3, "disagree": 0}}, "rev-vdW-DF2 against r²SCAN+rVV10": {"on_each_member's_sign": {"agree": 3, "disagree": 0}, "on_each_pair's_order": {"agree": 3, "disagree": 0}, "mean_difference": -0.00333, "mean_absolute_difference_as_percent_of_the_mean_size": 7.3, "mean_absolute_difference_in_changes_between_members_as_percent_of_their_mean_size": 32.5}, "RPBE-D3 against r²SCAN+rVV10": {"on_each_member's_sign": {"agree": 3, "disagree": 0}, "on_each_pair's_order": {"agree": 3, "disagree": 0}, "mean_difference": 0.32, "mean_absolute_difference_as_percent_of_the_mean_size": 15.5, "mean_absolute_difference_in_changes_between_members_as_percent_of_their_mean_size": 10.3}, "HSE06-D3 against r²SCAN+rVV10": {"on_each_member's_sign": {"agree": 3, "disagree": 0}, "on_each_pair's_order": {"agree": 3, "disagree": 0}, "mean_difference": 0.187, "mean_absolute_difference_as_percent_of_the_mean_size": 9.1, "mean_absolute_difference_in_changes_between_members_as_percent_of_their_mean_size": 11.1}, "ωB97M-V against r²SCAN+rVV10": {"on_each_member's_sign": {"agree": 3, "disagree": 0}, "on_each_pair's_order": {"agree": 3, "disagree": 0}, "mean_difference": 0.1, "mean_absolute_difference_as_percent_of_the_mean_size": 4.9, "mean_absolute_difference_in_changes_between_members_as_percent_of_their_mean_size": 8.7}}}]}